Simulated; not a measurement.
{"formula": "MgSb2H4F16", "space_group": "P-1", "property": "Bader charges", "method": {"name": "r²SCAN+rVV10, with Bader's analysis of the density", "program": "our DFT code", "known_error": "In our tests on over 100 crystals, our DFT code's and VASP's mean charges of an element differed by 0.01 e in the median, and by about 0.3 e at most, in perchlorates, where our DFT code's match a calculation with all the electrons."}, "notes": ["Sites are numbered by element in the order of the structure's list, and are given only where an element's atoms differ by 0.05 e or more.", "A Bader charge is not an oxidation state: in a salt it's usually smaller, and in an alloy it also counts how the atoms share the space.", "Our own script averages the atoms' charges, and gives any maximum of the density on a bond between two like atoms of a non-metal or metalloid to those atoms.", "The values leave out spin–orbit coupling.", "The remaining notes are on the crystal's structure and ground state.", "The gap of a halide in r²SCAN+rVV10 is typically 25 to 35% too narrow, by our tests."], "structure": {"cell": {"a": 4.988, "b": 5.87, "c": 8.977, "alpha": 89.82, "beta": 91.4, "gamma": 91.02}, "sites": [["Mg", "1a", 0, 0, 0], ["Sb", "2i", 0.4823, 0.7401, 0.7431], ["H", "2i", 0.021, 0.7471, 0.4598], ["H", "2i", 0.0513, 0.7455, 0.2348], ["F", "2i", 0.0934, 0.2491, 0.6268], ["F", "2i", 0.1291, 0.7598, 0.136], ["F", "2i", 0.1681, 0.7433, 0.6189], ["F", "2i", 0.2128, 0.2305, 0.1194], ["F", "2i", 0.3112, 0.9616, 0.869], ["F", "2i", 0.3313, 0.5169, 0.8645], ["F", "2i", 0.3424, 0.4768, 0.3686], ["F", "2i", 0.368, 0.0181, 0.3636]], "relaxed_in": "r²SCAN+rVV10", "starting_structure": "a guess, made by putting other elements into another crystal's structure, and relaxing or resizing it with learned potentials"}, "values": {"mean_charges_e": {"Mg": 1.81, "Sb": 3.42, "H": 0.77, "F": -0.73}, "charges_of_unlike_sites_e": {"F1": -0.74, "F2": -0.79, "F3": -0.72, "F4": -0.76, "F5": -0.77, "F6": -0.68, "F7": -0.69, "F8": -0.69}, "mean_basin_volumes_Å3": {"Mg": 4.5, "Sb": 8.2, "H": 0.9, "F": 14.9}}, "ground_state": {"method": "r²SCAN+rVV10", "program": "our DFT code", "energy_above_hull_meV_per_atom": 0, "magnetic_order": "none"}, "run_times": {"this_property": ["Our DFT code, r²SCAN+rVV10 single point with Bader charges (23 atoms, 150 k-points): 21 s on 16 vCPUs (Intel Xeon)."]}}